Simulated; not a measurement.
{"reaction": "Cu(acac)2 + SiH2Cl2 → CuH(acac) + SiHCl2OC(CH3)(CHC(CH3)(O))", "what": "Exchange of ligands in the gas: acac on Cu changes places with H on the Si of SiH2Cl2.", "abbreviations": {"acac": "acetylacetonate, C5H7O2"}, "about": "One reaction of two uncharged molecules in the gas. The first is a precursor for atomic layer or chemical vapour deposition, a fragment of one or the product of its earlier exchanges, and the other a co-reactant, etchant, by-product or radical that it may meet. Such reactions run where doses overlap, and are only analogues of those on a surface. The reaction was listed by rule, so the same pair may react faster in another way, and its molecules may never have been made. Each is taken as a monomer, though some, such as BH3 and many of Al's, dimerise. Formulas show which atoms are joined, and no multiple bonds.", "method": {"program": "PySCF 2.15.1, in Gaussian basis sets with density fitting. Elements beyond Kr have scalar-relativistic core potentials, and lighter ones no relativity.", "search": "The learned potential OrbMol-v2 searched each molecule's shapes, conformers and spins. It sought the path from random guesses with the bonds half made, and by drawing the free molecules together, and followed each saddle down on both sides. Isomers of one complex are taken to interconvert freely.", "structures": "The lowest few forms of each molecule and the lowest path's saddles were relaxed in ωB97X-D3(BJ), in def2-TZVP with def2-SVP on C and H. So were that path's intermediates, and the reactants' complex and the deepest one where the potential binds them by over 34 kJ/mol, in one whole spin. That functional also gave the harmonic vibrations (by finite differences), the dipoles, the Mayer bond orders and the Hirshfeld charges, whose free atoms are spherical, spin-restricted Hartree–Fock ones.", "energies": "Single points on those structures in def2-TZVPD, with no counterpoise correction. ωB97M-V is the main method, and each molecule has the spin that is lowest in it. Open shells are unrestricted, and so is a singlet saddle, pair's complex or molecule with a partly filled d shell, where ωB97X-D3(BJ) finds that lower. Those states were tested for stability only in that functional, from which the others start. The d⁰ molecules of Cr, Ru and Os were tested too, unless a doubt says otherwise, but are taken as open shells only where all four functionals prefer that by 8 kJ/mol or more, since exact exchange favours it. Other singlet molecules are restricted and untested. r²SCAN has no exact exchange, and usually puts barriers too low. Spin–orbit coupling is left out, but for the levels of free O, OH and halogen atoms, which are from separate first-order PBE0 runs in our DFT code.", "thermal_terms": "Ideal gases at 1 bar, of rigid rotors with unscaled harmonic vibrations, each in one conformer. The entropy of modes under about 100 cm⁻¹ is damped by Grimme's formula. All the methods share these terms.", "rates": "Transition-state theory from the free reactants over each saddle, with Eckart's tunnelling. That is in series with their meeting, as hard spheres 5 Å across, and with the products' parting, by detailed balance with such a meeting (or for a single product, with its falling apart at kT/h). They're forward rates, in the limit of high pressure, with any complex in a steady state. An error of 10 kJ/mol changes one eightfold at 300 °C. The shared entropies' error can be tenfold too, and isn't in the spread."}, "known_errors": ["Against measurements on small molecules, ωB97M-V missed three of our five marks. Its reaction enthalpies are off by 7 kJ/mol on average (8%) in 27 cases with no transition metal, which passed, and by 20 (24%) in 14 with one, which missed. Its 16 rates of abstraction are off threefold on average, which passed. Its 12 other rates are off twentyfold, and their changes between like cases by 106%, which missed. The worst are its only two of transition metals: Ti(NMe2)4 with NH3 is ten million times too slow, for no known reason, and Fe(CO)4 with H2, which changes spin, 20,000 times too fast. Its 20 activation energies are off by 7 kJ/mol (42%), which missed. In that order CCSD(T), which lacks that Ti case, is off by 6%, 16%, elevenfold, eightfold and 21%. Four more cases have no calculated rate. Nearly all the rates are of silanes and germanes, and none is of Mo, W, Ru, Rh or Ir, nor of an exchange between centres, a silylation, an addition to an oxo or a transfer of O.", "In 47 random cases with a rate, most of them small, a separate search from other random starts gave one over ten times higher in 1 (2%), by 300,000 times, and over ten times lower in 2.", "DFT refines only the potential's lowest saddle for a stage, unless that fails. "], "molecules": {"Cu(acac)2": {"spin": "doublet", "reacting_bonds": ["Cu–O 1.92 Å, order 0.58; summed over that group's 2 donor atoms, 1.16"], "charges_e": ["Cu +0.65"], "dipole_D": 0.0, "symmetry_number": 4}, "SiH2Cl2": {"spin": "singlet", "reacting_bonds": ["Si–H 1.47 Å, order 0.94"], "charges_e": ["Si +0.35"], "dipole_D": 1.23, "symmetry_number": 2}, "CuH(acac)": {"spin": "doublet", "reacting_bonds": ["Cu–H 1.50 Å, order 0.94"], "charges_e": ["Cu +0.52"], "dipole_D": 3.43, "symmetry_number": 1}, "SiHCl2OC(CH3)(CHC(CH3)(O))": {"spin": "singlet", "reacting_bonds": ["Si–O 1.72 Å, order 0.91; summed over that group's 2 donor atoms, 1.53"], "charges_e": ["Si +0.37"], "dipole_D": 7.46, "symmetry_number": 1}}, "reaction_enthalpy_at_298_K_kJ_mol": {"ωB97M-V": 69.2, "PW6B95-D3(BJ)": 74.9, "PBE0-D3(BJ)": 76.4, "r²SCAN-D4": 80.6, "range": "11.4 kJ/mol, 15% of their mean size", "signs": "agree"}, "of_which_zero_point_kJ_mol": -0.9, "reaction_entropy_at_298_K_J_mol_K": 17.5, "ωB97M-V_reaction_free_energy_at_1_bar_kJ_mol": {"100 °C": 62.2, "200 °C": 59.8, "300 °C": 57.3, "400 °C": 54.7}, "paths": [{"whole_spin": "doublet", "tries": 208, "path": "The lowest found. A lower one may exist.", "stages": [{"saddle_between": "the reactants' complex and the products' complex, by descents on the potential, whose saddle is like this one", "imaginary_mode_cm-1": "35i", "enthalpy_over_the_free_reactants_at_298_K_kJ_mol": {"ωB97M-V": 44.8, "PW6B95-D3(BJ)": 38.4, "PBE0-D3(BJ)": 43.5, "r²SCAN-D4": 46.1, "range": "7.7 kJ/mol, 18% of their mean size", "signs": "agree"}, "of_which_zero_point_kJ_mol": 5.8, "entropy_at_298_K_J_mol_K": -183.8, "parting": ["Cu–O 2.00 Å, order 0.35; summed over that group's 2 donor atoms, 0.48", "Si–H 1.58 Å, order 0.57"], "forming": ["Cu–H 1.68 Å, order 0.40", "Si–O 1.92 Å, order 0.52; summed over that group's 2 donor atoms, 0.65"], "other_bonds_between_the_two": ["Cu–Si 2.64 Å, order 0.27"], "charge_on_the_first_reactants_atoms_e": 0.31, "spin_on_them": 0.9, "structure_Å": "Cu 0.00 0.00 0.00; C -0.93 -3.42 2.21; H -1.28 -2.92 3.12; H -1.82 -3.70 1.63; H -0.36 -4.32 2.47; C -0.12 -2.44 1.40; O -0.74 -1.38 1.06; C 1.22 -2.73 1.08; H 1.63 -3.68 1.44; C 2.07 -1.88 0.36; C 3.50 -2.29 0.10; H 3.73 -3.28 0.51; H 4.17 -1.54 0.56; H 3.69 -2.28 -0.98; O 1.74 -0.75 -0.13; C 0.04 -0.83 -4.37; H -0.35 -0.19 -5.19; H -0.64 -1.68 -4.23; H 1.04 -1.17 -4.66; C 0.09 0.00 -3.11; O -0.76 -0.19 -2.23; C 1.14 1.00 -3.00; H 1.85 1.09 -3.83; C 1.32 1.77 -1.90; C 2.45 2.73 -1.73; H 2.05 3.74 -1.55; H 3.11 2.75 -2.61; H 3.04 2.44 -0.84; O 0.49 1.74 -0.85; Cl -1.51 3.67 0.13; Si -1.41 1.97 -1.06; H -1.41 0.91 0.11; H -1.15 2.43 -2.43; Cl -3.43 1.44 -1.36"}], "lowest_complexes_found": [{"what": "the products' complex", "enthalpy_over_the_free_reactants_at_298_K_kJ_mol": {"ωB97M-V": 5.0, "PW6B95-D3(BJ)": -4.5, "PBE0-D3(BJ)": -3.5, "r²SCAN-D4": -2.2, "range": "9.5 kJ/mol, of values near zero", "signs": "differ"}, "entropy_at_298_K_J_mol_K": -181.5, "parting": ["Cu–O 3.16 Å, order 0.00", "Si–H 1.65 Å, order 0.51"], "forming": ["Cu–H 1.66 Å, order 0.42", "Si–O 1.77 Å, order 0.86; summed over that group's 2 donor atoms, 1.64"], "other_bonds_between_the_two": ["Cu–Si 2.39 Å, order 0.54", "Cu–H 1.68 Å, order 0.40"], "charge_on_the_first_reactants_atoms_e": 0.38, "spin_on_them": 0.76}]}], "rates": {"°C": [100, 200, 300, 400], "log10_rate_constant_cm3_per_molecule_and_s": {"ωB97M-V": [-22.4, -21.0, -20.0, -19.4], "PW6B95-D3(BJ)": [-21.5, -20.3, -19.5, -18.9], "PBE0-D3(BJ)": [-22.2, -20.8, -19.9, -19.3], "r²SCAN-D4": [-22.6, -21.1, -20.2, -19.5], "range": [1.1, 0.8, 0.7, 0.6]}, "ωB97M-V_log10_chance_per_collision": [-12.8, -11.4, -10.6, -9.9], "ωB97M-V_limited_at_300_°C_by": "a saddle", "ωB97M-V_tunnelling_factor_at_the_highest_saddle": [1.0, 1.0, 1.0, 1.0]}, "run_times": ["search over shapes, conformers and spins, with the learned potential OrbMol-v2 (29 atoms): 70 s on 16 vCPUs (Intel Xeon).", "ωB97X-D3(BJ) relaxations and vibrations, and single points in four functionals, in PySCF (29 atoms): 5,651 s on 16 vCPUs (AMD EPYC).", "search over shapes, conformers and spins, with the learned potential OrbMol-v2, 3 runs (5 to 18 atoms): 13 to 120 s each on 4 vCPUs (AMD EPYC, Intel Xeon).", "ωB97X-D3(BJ) relaxations and vibrations, and single points in four functionals, in PySCF (5 atoms): 66 s on 4 vCPUs (AMD EPYC).", "ωB97X-D3(BJ) relaxations and vibrations, and single points in four functionals, in PySCF, 2 runs (16 to 18 atoms): 1,110 to 1,817 s each on 8 vCPUs (AMD EPYC).", "search for a reaction's path, with the learned potential OrbMol-v2, 2 runs (34 atoms): 1,862 to 2,041 s each on 16 vCPUs (AMD EPYC, Intel Xeon).", "ωB97X-D3(BJ) saddle search and vibrations, and single points in four functionals, in PySCF (34 atoms): 10,960 s on 32 vCPUs (AMD EPYC).", "ωB97X-D3(BJ) relaxation of a complex, its vibrations, and single points in four functionals, in PySCF (34 atoms): 14,453 s on 32 vCPUs (AMD EPYC)."]}